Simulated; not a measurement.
{"formula": "BaSr2WN4", "space_group": "Pbca", "property": "effective masses", "method": {"name": "r²SCAN without spin–orbit coupling or phonons, as the bare bands' conductivity masses, averaged over each edge's carriers at 300 K", "program": "The DFT code and BoltzTraP2 26.3.1", "known_error": "We have no test on bands as narrow as its holes', whose masses depend strongly on the functional, and whose real carriers often hop as small polarons, while in our tests the electrons' masses of 12 semiconductors were 8% off HSE06's."}, "notes": ["A carrier's mass is the harmonic mean over directions.", "The distance to the next band is the least at one k-point, among the states within 0.1 eV of the edge.", "The remaining notes are on the crystal's structure and ground state.", "The gap in r²SCAN is typically 20 to 30% too narrow, by our tests."], "values": {"electron_mass_mₑ": 1.5, "electron_masses_by_direction_mₑ": {"along a": 0.9, "along c": 1.4, "along b": 5.1}, "electron_density_of_states_mass_mₑ": 2.4, "effective_density_of_conduction_states_at_300_K_per_cm3": 9.3e+19, "conduction_bottom_at": "Γ", "distance_to_the_next_conduction_band_eV": 0.0, "hole_mass_mₑ": 6.0, "hole_masses_by_direction_mₑ": {"along b": 4.6, "along a": 6.1, "along c": 8.6}, "hole_density_of_states_mass_mₑ": 8.5, "effective_density_of_valence_states_at_300_K_per_cm3": 6.2e+20, "valence_top_at": "Γ", "distance_to_the_next_valence_band_eV": 0.0}, "structure": {"cell": {"a": 9.815, "b": 11.852, "c": 10.607}, "sites": [["Ba", "8c", 0.1871, 0.1189, 0.2277], ["Sr", "8c", 0.032, 0.1035, 0.6243], ["Sr", "8c", 0.1278, 0.6403, 0.5329], ["W", "8c", 0.196, 0.112, 0.9013], ["N", "8c", 0.063, 0.0103, 0.8453], ["N", "8c", 0.1155, 0.2272, 0.9961], ["N", "8c", 0.1848, 0.5321, 0.0062], ["N", "8c", 0.2082, 0.6705, 0.7635]], "relaxed_in": "r²SCAN", "starting_structure": "a guess, made by putting other elements into another crystal's structure, and relaxing or resizing it with learned potentials"}, "ground_state": {"method": "r²SCAN", "program": "dft", "energy_above_hull_meV_per_atom": 0, "magnetic_order": "none"}, "run_times": {"this_property": ["r²SCAN single point with band energies, 7 runs (64 atoms, 8 k-points): from 11 s (bands at 1 k-point) to 16 min (bands at 320 k-points) on 16 vCPUs, summing to 28 min.", "BoltzTraP2, band interpolation and Boltzmann transport (64 atoms, 22 bands, 384 irreducible k-points): 6 s on 4 vCPUs (Intel Xeon).", "Together these used 7.4 vCPU-hours."]}}